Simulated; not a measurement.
{"title": "Sn dissolved in IrAl", "series": ["Guests in IrAl, on the Al site", "Guests in IrAl, on the Ir site", "Sn in intermetallic compounds, on a host atom's site"], "method": "Plane-wave PAW DFT in our DFT code, in a neutral periodic cell of the ideal crystal, of fixed size, at 0 K, with no zero-point energy or spin–orbit coupling. The learned potential PET-OMat-S 1.0 proposed starting structures, and gives none of the values. r²SCAN relaxed them with quicker settings: a 2×2×2 k-mesh, a smearing of 0.2 eV, coarser grids, larger cores for a host's late metals, and plane waves that fade out around 390 eV. r²SCAN's energies are single points at those structures, on a 5×5×5 mesh (interpolated from a coarser one) with that cutoff at 570 eV and a search for lower electronic and magnetic states, and are extrapolated from a smearing of 0.1 eV to none. PBEsol, RPBE and optB86b-vdW gave single points on the coarse mesh, with spin only where r²SCAN has moments and with those structures stretched to each one's own lattice, and take r²SCAN's correction for the mesh.", "definitions": "A solution energy is that of putting one guest atom in the crystal, and is positive where that costs energy. The guest comes from white (β) Sn. A removed host atom joins its own pure element (face-centred cubic Ir; face-centred cubic Al), so energies for different sites aren't for one equilibrium. A relaxation volume is by how much the defect would swell a free crystal, from the cell's pressure. The strain energy is roughly what that swelling would take off the solution energy, and hasn't been taken off.", "known_errors": "These solution energies haven't been checked against measurements. In tests, a final mesh 1.6 times as dense moved 9 solution energies by 0.03 eV on average (0.9% of their size, and 0.06 eV at most). Cells of twice the size moved 15 solution energies by 0.05 eV on average (1.4% of their size, and 0.19 eV at most). VASP in our DFT code's place moved 9 solution energies by 0.01 eV on average (0.3% of their size, and 0.03 eV at most).", "doubts": ["Some of these results are doubtful; see the notes after them."], "host": {"name": "IrAl", "structure": "CsCl type", "space_group": "Pm-3m (221)", "r²SCAN lattice constants, Å": [2.994, 2.994, 2.994], "r²SCAN bulk modulus, GPa": 250, "supercell": "108 sites, at least 12.7 Å from their images", "formation energy, eV per atom": {"r²SCAN": -1.04, "PBEsol": -0.93, "RPBE": -0.92, "optB86b-vdW": -0.93}, "r²SCAN mean Bader charges, e": {"Ir": -2.33, "Al": 2.33}}, "sites": {"on the Ir site": {"solution energy, eV": {"against pure Ir": {"r²SCAN": 5.02, "PBEsol": 4.53, "RPBE": 4.53, "optB86b-vdW": 4.61}}, "agreement": "r²SCAN, PBEsol, RPBE and optB86b-vdW put it from 4.53 to 5.02 eV, a spread of 10% of r²SCAN's value.", "in r²SCAN": {"guest's nearest atoms' distances, Å": {"Al": [2.71, 2.71, 2.71, 2.71, 2.71, 2.71, 2.71, 2.71], "Ir": [2.97, 2.97, 2.97, 2.98, 2.98, 2.98]}, "guest's Bader charge, e": -0.29, "guest's Bader volume, Å³": 18.6, "guest's moment, μB": 0.0, "relaxation volume, Å³": 10.6, "those distances in the perfect crystal, Å": {"Al": [2.59, 2.59, 2.59, 2.59, 2.59, 2.59, 2.59, 2.59], "Ir": [2.99, 2.99, 2.99, 2.99, 2.99, 2.99]}, "guest's distance from the site, Å": 0.0, "largest move of a host atom, Å": 0.12, "strain energy of the fixed cell, eV": 0.06, "atoms around the guest (x y z from it, Å)": "Al -1.56 -1.56 -1.57; Al -1.56 -1.56 1.56; Al -1.56 1.57 -1.56; Al 1.57 -1.56 -1.56; Al 1.57 -1.56 1.57; Al -1.56 1.57 1.56; Al 1.56 1.57 1.56; Al 1.56 1.57 -1.56; Ir -2.97 0.00 0.00; Ir 0.00 -2.97 0.00; Ir 2.97 0.00 0.00; Ir 0.00 2.98 0.00; Ir 0.00 0.00 -2.98; Ir 0.00 0.00 2.98"}}, "on the Al site": {"solution energy, eV": {"against pure Al": {"r²SCAN": 3.38, "PBEsol": 3.13, "RPBE": 3.16, "optB86b-vdW": 3.22}}, "agreement": "r²SCAN, PBEsol, RPBE and optB86b-vdW put it from 3.13 to 3.38 eV, a spread of 7% of r²SCAN's value.", "in r²SCAN": {"guest's nearest atoms' distances, Å": {"Ir": [2.65, 2.65, 2.65, 2.65, 2.65, 2.65, 2.65, 2.65], "Al": [3.03, 3.03, 3.03, 3.03, 3.03, 3.03]}, "guest's Bader charge, e": 1.08, "guest's Bader volume, Å³": 12.3, "guest's moment, μB": 0.0, "relaxation volume, Å³": 8.5, "those distances in the perfect crystal, Å": {"Ir": [2.59, 2.59, 2.59, 2.59, 2.59, 2.59, 2.59, 2.59], "Al": [2.99, 2.99, 2.99, 2.99, 2.99, 2.99]}, "guest's distance from the site, Å": 0.0, "largest move of a host atom, Å": 0.05, "strain energy of the fixed cell, eV": 0.04, "atoms around the guest (x y z from it, Å)": "Ir 1.53 -1.53 -1.53; Ir -1.53 1.53 1.53; Ir 1.53 1.53 -1.53; Ir -1.53 -1.53 1.53; Ir 1.53 -1.53 1.53; Ir -1.53 -1.53 -1.53; Ir 1.53 1.53 1.53; Ir -1.53 1.53 -1.53; Al 0.00 0.00 3.03; Al 0.00 0.00 -3.03; Al 3.03 0.00 0.00; Al 0.00 -3.03 0.00; Al 0.00 3.03 0.00; Al -3.03 0.00 0.00"}}}, "notes_on_the_results": {"doubts": ["In r²SCAN this ideal crystal would gain by forming vacancies at any chemical potentials, so a real one probably differs from it, and nothing is given for an equilibrium.", "In r²SCAN the guest and a vacancy on the Ir sites still attract by 0.36 eV when 5.19 Å apart. If that comes from the cell's size, that site's solution, binding and activation energies are off by up to as much."]}, "run_times": ["r²SCAN relaxation of the perfect supercell, in our DFT code (108 atoms): 48 s on 16 vCPUs (AMD EPYC).", "r²SCAN single points at the full cutoff, on the fine mesh with a search for lower electronic states, and on the coarse mesh, in our DFT code, 3 runs (108 atoms): 36 to 51 s each on one H100.", "single points in PBEsol, RPBE, optB86b-vdW, in our DFT code, 3 runs (108 atoms): 10 to 12 s each on one H100.", "relaxations of a reference crystal or molecule in each functional, in our DFT code, 8 runs (1 to 4 atoms): 6 to 42 s each on 8 vCPUs (AMD EPYC).", "a search for single sites' forms with the learned potential PET-OMat-S 1.0, which only proposes structures, 2 runs (108 atoms): 35 to 52 s each on 4 vCPUs (AMD EPYC).", "r²SCAN relaxations of one site, in our DFT code, 2 runs (108 atoms): 37 to 45 s each on 8 vCPUs (AMD EPYC 9755)."]}